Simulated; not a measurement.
{"formula": "Mg2GeTe4", "space_group": "Pnma", "property": "band gap", "method": {"name": "HSE06, without phonons or spin–orbit coupling, but for the values that name the coupling", "program": "dft", "known_error": "In our tests on 150 semiconductors to which it gave 1 to 4 eV, HSE06 missed the measured gap by 0.3 eV on average, and was up to about 1 eV too narrow in ionic ones."}, "notes": ["HSE06's band edges were sought on its k-mesh, at points where the ground state's bands lie at or near their edges, and where its own levels pointed to a narrower gap. So a place that symmetry doesn't fix is usually taken from those bands, and is only rough.", "The change that spin–orbit coupling makes to the gap is from HSE06 made self-consistent with it.", "HSE06's band edges weren't searched for again with the coupling, so its gap with that may really be narrower.", "In our tests on 16 gaps under 4 eV, HSE06 with the coupling was 0.2 eV narrower than measured on average, and it can be 1 eV narrower in an ionic crystal.", "Coordinates of k are in the reciprocal axes of the conventional cell."], "caution": "The crystal's structure or ground state is in some doubt; see the notes after the results.", "values": {"band_gap_eV": 1.12, "gap_type": "indirect", "valence_top_at": "Γ", "conduction_bottom_at": "near k = (0, 0, 0.3)", "least_direct_gap_eV": 1.24, "least_direct_gap_at": "near k = (0, 0, 0.3)", "band_gap_with_spin_orbit_eV": 0.9, "least_direct_gap_with_spin_orbit_eV": 1.02}, "structure": {"cell": {"a": 14.565, "b": 8.472, "c": 6.865}, "sites": [["Mg", "4a", 0, 0, 0], ["Mg", "4c", 0.232, 0.25, 0.498], ["Ge", "4c", 0.413, 0.25, 0.9084], ["Te", "4c", 0.0746, 0.25, 0.7521], ["Te", "4c", 0.4077, 0.25, 0.282], ["Te", "8d", 0.1695, 0.512, 0.2431]], "relaxed_in": "r²SCAN+rVV10", "starting_structure": "a guess, made by putting other elements into another crystal's structure, and relaxing or resizing it with learned potentials"}, "ground_state": {"method": "r²SCAN+rVV10", "program": "dft", "energy_above_hull_meV_per_atom": 26, "band_gap_eV": 0.68, "band_gap_with_spin_orbit_eV": 0.51, "magnetic_order": "none"}, "notes_on_the_results": {"notes": ["At their nearest, the two edges' k-points lie 0.28 Å⁻¹ apart.", "The remaining notes are on the crystal's structure and ground state.", "The ground state's band edges weren't searched for again with spin–orbit coupling, so its gap with that may be too wide."]}, "run_times": {"this_property": ["HSE06 single point with band energies (28 atoms, 8 k-points, bands at 4 k-points): 59 s on 32 vCPUs (Intel Xeon).", "HSE06 single point with band energies (28 atoms, 4 k-points, bands at 1 k-point): 31 s on 16 vCPUs (Intel Xeon).", "HSE06+SOC single point with band energies (28 atoms, 4 k-points, bands at 1 k-point): 2.7 min on 32 vCPUs (Intel Xeon).", "Together these used 2.1 vCPU-hours."]}}